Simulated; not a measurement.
{"formula": "Cu3SiSe2S2", "space_group": "C2", "property": "orbital make-up of the electronic states", "method": {"name": "r²SCAN, with Löwdin's projections of the states", "program": "our DFT code", "known_error": "In our tests on 61 crystals, our DFT code and VASP agreed within 0.05 eV on a centre and 1 point on a share nine times in ten, but another choice of orbitals often changes a share by 10 to 60% of itself, and typically moves a centre by 0.1 eV, or by 0.3 for an early metal's d and 0.7 for a metal's p."}, "notes": ["Our DFT code projects the states on free atoms' orbitals, made orthogonal by Löwdin's method, and our own script averages over energy, so counts and shares are approximate.", "A shell's centre is the mean energy of the middle 80% of its filled states, over all its element's atoms, and its marks are the means around their 10% and 90% points. Its count includes its share of the bonds, so a formally empty shell has one too.", "Energies are from the Fermi level, and states are counted down to −12 eV, or −17 for Si 3p, Se 4p and S 3p. A shell may have gaps between its marks, so its centre is a mean and needn't be a level. Weight in a distant band can pull a mark far out, and the centre too.", "Densities of states are of both spins, and are converged to about 5%, except beside narrow peaks and in dips. Those at the Fermi level are averaged over about 0.1 eV, so beside a steep edge they take in its tail.", "The rest of the states lies in shells that aren't named, such as most elements' outer s, or in no orbital, as between the atoms. Most metals' empty p shells aren't projected on, so their neighbours' counts and shares take in part of that weight.", "These states are calculated without spin–orbit coupling, which would split Se 4p."], "values": {"filled_shells": {"Cu 3d": {"electrons_per_atom": 9.7, "centre_eV": -2.13, "lower_mark_eV": -3.9, "upper_mark_eV": -0.9}, "Si 3p": {"electrons_per_atom": 2.2, "centre_eV": null, "lower_mark_eV": null, "upper_mark_eV": -2.0}, "Se 4p": {"electrons_per_atom": 4.7, "centre_eV": -3.56, "lower_mark_eV": -6.1, "upper_mark_eV": -0.6}, "S 3p": {"electrons_per_atom": 4.8, "centre_eV": -4.24, "lower_mark_eV": -6.6, "upper_mark_eV": -0.9}}, "states_at_the_fermi_level_per_eV_per_atom": 0.75, "mean_states_per_eV_per_atom_in_ranges_from_the_fermi_level": {"−1.5 to 0 eV": 0.94, "−0.3 to 0 eV": 0.73, "0 to 0.3 eV": 0.4, "0 to 1.5 eV": 0.084}, "shares_at_the_fermi_level_percent": {"Cu 3d": 43, "Se 4p": 31, "S 3p": 22, "Si 3p": 1, "the rest": 4}, "states_at_the_fermi_level_per_eV_per_atom_of_its_element": {"Cu 3d": 0.86, "Si 3p": 0.051, "Se 4p": 0.92, "S 3p": 0.65}}, "structure": {"cell": {"a": 11.892, "b": 5.319, "c": 5.331, "beta": 116.34}, "sites": [["Cu", "2a", 0, 0, 0], ["Cu", "4c", 0.2501, 0.519, 0.2786], ["Si", "2b", 0, 0.5316, 0.5], ["Se", "4c", 0.1252, 0.2774, 0.8677], ["S", "4c", 0.1191, 0.759, 0.3804]], "relaxed_in": "r²SCAN", "starting_structure": "a guess, made by putting other elements into another crystal's structure, and relaxing or resizing it with learned potentials"}, "ground_state": {"method": "r²SCAN", "program": "our DFT code", "energy_above_hull_meV_per_atom": 4, "magnetic_order": "none"}, "notes_on_the_results": {"notes": ["Part of Si 3p lies far down, among the s bands, which pull its lower mark down to −14.0 eV, and can pull its centre too, which comes out at −7.00 eV, so neither is given as a value.", "Within 1.5 eV of the Fermi level the density of states, per eV and atom and averaged over about 0.1 eV, is highest (1.63) at the lower end of that range. Within 1.5 eV of the Fermi level it is lowest (0.000) at +1.25 eV."]}, "run_times": {"this_property": ["Our DFT code, r²SCAN single point with density of states (8 atoms, 8×8×8 k-mesh, 14×14×14 k-mesh for the density of states): 66 s on 16 vCPUs (AMD EPYC)."]}}